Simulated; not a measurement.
{"formula": "V11Pt", "space_group": "Immm", "property": "Bader charges", "method": {"name": "r²SCAN, with Bader's analysis of the density", "program": "our DFT code", "known_error": "In our tests on over 100 crystals, our DFT code's and VASP's mean charges of an element differed by 0.01 e in the median, and by about 0.3 e at most, in perchlorates, where our DFT code's match a calculation with all the electrons."}, "notes": ["Sites are numbered by element in the order of the structure's list, and are given only where an element's atoms differ by 0.05 e or more.", "A Bader charge is not an oxidation state: in a salt it's usually smaller, and in an alloy it also counts how the atoms share the space.", "Our own script averages the atoms' charges, and gives any maximum of the density on a bond between two like atoms of a non-metal or metalloid to those atoms.", "Electrons between the atoms, as in an electride, count as an atom's unless the density has a maximum there.", "The values leave out spin–orbit coupling."], "structure": {"cell": {"a": 4.27, "b": 5.982, "c": 12.497}, "sites": [["V", "2a", 0, 0, 0], ["V", "4h", 0, 0.2594, 0.5], ["V", "4i", 0, 0, 0.333], ["V", "4j", 0.5, 0, 0.1652], ["V", "8l", 0, 0.244, 0.171], ["Pt", "2d", 0.5, 0, 0.5]], "relaxed_in": "r²SCAN", "starting_structure": "a guess, made by putting other elements into another crystal's structure, and relaxing or resizing it with learned potentials"}, "values": {"mean_charges_e": {"V": 0.2, "Pt": -2.19}, "charges_of_unlike_sites_e": {"V1": 0.21, "V2": 0.33, "V3": 0.14, "V4": 0.07, "V5": 0.22}, "mean_basin_volumes_Å3": {"V": 12.5, "Pt": 22.4}}, "ground_state": {"method": "r²SCAN", "program": "our DFT code", "energy_above_hull_meV_per_atom": 0, "magnetic_order": "none"}, "run_times": {"this_property": ["Our DFT code, r²SCAN single point with Bader charges (12 atoms, 560 k-points): 61 s on 4 vCPUs (AMD EPYC)."]}}